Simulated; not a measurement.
{"material": "amorphous As₂₉Ge₁₂S₃₈.₉Se₂₀.₁", "family": "chalcogenide glasses", "design": {"Ge": 12, "As": 29, "Sb": 0, "Si": 0, "Ga": 0, "chalcogens": {"S": 66, "Se": 34}}, "nominal_atomic_percent": {"As": 29, "Ge": 12, "S": 38.94, "Se": 20.06}, "method": "One small cell of this glass, which a learned potential quenched from the melt. r²SCAN-D3 in the DFT code relaxed the atoms without spin, in a cell whose volume the potential had set, and HSE06 was run on the result. A gap lies between a cell's highest filled and lowest empty levels at Γ. The gap without tail states leaves about four orbitals per hundred atoms out of each band. The formation energy is from the elements' crystals, with no correction. The quench is many orders of magnitude faster than any real melt's, and the glass has no hydrogen or pores, so a deposited film may be denser or lighter. This composition may crystallise or unmix when it is really melted. In tests r²SCAN-D3 lowered the potential's resting cells by 20 to 75 meV/atom, so the potential's structures are approximate.", "check_against_measurements": "None of these values has been checked against measurements.", "atoms_in_the_cell": {"As": 24, "Ge": 10, "S": 32, "Se": 16}, "shows_crystalline_order": false, "formation_energy_ev_per_atom": -0.141, "r2scan_gap_ev": 1.614, "r2scan_gap_without_tail_states_ev": 2.012, "hse06_gap_ev": 2.144, "hse06_gap_without_tail_states_ev": 2.568, "relaxation": {"converged": true, "steps": 32, "energy_change_ev": -1.444, "largest_force_left_ev_per_angstrom": 0.057}, "structure_from_the_learned_potential": {"cubic_cell_side_angstrom": 13.381, "positions_angstrom": {"As": [[0.027, 10.605, 1.304], [6.861, 0.354, 1.798], [8.174, 6.496, 2.626], [11.172, 8.363, 2.501], [13.091, 0.573, 1.248], [0.718, 13.348, 12.335], [8.094, 5.215, 0.397], [5.494, 8.857, 9.878], [3.191, 13.205, 5.296], [8.603, 10.814, 9.934], [12.672, 13.224, 9.059], [9.72, 0.692, 0.11], [0.393, 6.911, 4.901], [4.644, 8.439, 5.681], [8.743, 5.934, 8.982], [11.486, 5.809, 2.187], [5.622, 2.553, 6.16], [3.83, 6.018, 5.623], [6.713, 10.545, 6.845], [0.77, 7.894, 8.357], [5.507, 0.389, 7.459], [5.653, 6.617, 2.657], [11.391, 2.204, 4.917], [0.6, 13.295, 5.616]], "Ge": [[9.783, 4.717, 10.914], [7.658, 2.647, 9.331], [2.993, 2.511, 13.25], [4.766, 5.375, 12.375], [0.497, 3.862, 0.594], [8.287, 0.279, 5.102], [11.834, 10.271, 9.075], [2.703, 7.186, 11.322], [1.981, 10.477, 3.927], [10.875, 3.428, 8.174]], "S": [[1.661, 9.214, 2.119], [12.308, 5.3, 4.249], [3.012, 0.31, 13.078], [7.647, 12.815, 7.178], [12.061, 2.569, 0.789], [11.015, 12.043, 7.988], [9.965, 6.001, 12.742], [5.724, 5.399, 4.562], [11.216, 12.706, 1.199], [11.757, 0.087, 11.036], [10.005, 5.238, 7.217], [0.002, 6.004, 0.952], [5.099, 3.247, 12.964], [2.595, 9.414, 5.809], [7.517, 2.368, 4.895], [3.326, 12.157, 3.324], [0.066, 1.514, 4.105], [10.484, 9.862, 10.82], [12.459, 2.559, 6.898], [12.007, 8.434, 7.837], [3.98, 5.649, 10.287], [6.712, 6.5, 12.528], [0.925, 11.101, 12.68], [6.921, 4.626, 8.606], [3.531, 9.247, 11.005], [0.016, 11.382, 4.531], [3.125, 6.487, 0.051], [1.43, 3.482, 11.959], [9.391, 1.755, 8.243], [11.958, 9.046, 0.512], [2.188, 3.13, 1.868], [10.517, 0.104, 5.068]], "Se": [[7.066, 9.775, 11.467], [5.093, 10.851, 8.571], [0.433, 7.124, 10.642], [5.836, 1.179, 9.668], [2.358, 6.064, 3.745], [5.389, 8.886, 3.452], [7.87, 12.525, 13.356], [11.89, 3.923, 10.247], [7.333, 12.145, 3.561], [8.723, 1.88, 1.951], [8.84, 8.628, 1.875], [0.692, 5.844, 7.07], [8.382, 2.92, 11.563], [8.424, 9.344, 7.999], [0.607, 11.185, 9.421], [3.922, 1.978, 4.512]]}}, "structure_relaxed_by_dft": {"cubic_cell_side_angstrom": 13.381, "positions_angstrom": {"As": [[13.211, 10.565, 1.3], [6.61, 0.945, 1.772], [8.529, 6.041, 2.877], [11.532, 8.128, 2.736], [12.812, 0.45, 1.102], [0.271, 13.121, 12.183], [8.051, 5.431, 0.491], [5.309, 8.581, 9.298], [3.151, 13.099, 5.227], [8.534, 10.261, 9.368], [12.635, 13.007, 9.186], [9.5, 0.957, 0.004], [0.833, 6.628, 4.924], [4.848, 8.695, 5.397], [8.732, 6.181, 8.787], [11.718, 5.631, 2.314], [5.451, 2.627, 6.181], [4.24, 6.312, 5.992], [6.465, 10.626, 6.377], [1.034, 7.853, 8.217], [5.446, 0.503, 7.484], [6.04, 6.246, 3.046], [11.37, 2.167, 5.063], [0.647, 13.201, 5.778]], "Ge": [[9.569, 5.035, 10.932], [7.492, 2.946, 9.37], [3.24, 2.398, 0.096], [4.738, 5.687, 12.837], [0.579, 3.681, 0.561], [8.076, 0.473, 4.996], [11.928, 10.075, 8.674], [2.815, 7.216, 11.224], [1.909, 10.562, 3.815], [10.783, 3.479, 8.289]], "S": [[1.46, 9.18, 2.178], [12.718, 5.052, 4.273], [3.837, 0.42, 13.151], [7.509, 13.022, 7.057], [12.039, 2.532, 0.588], [11.052, 11.954, 7.874], [9.804, 6.325, 12.765], [6.285, 5.781, 5.25], [10.79, 12.827, 1.143], [11.618, 12.851, 11.193], [10.18, 5.348, 7.272], [0.04, 5.824, 0.855], [5.094, 3.726, 0.364], [2.769, 9.548, 5.621], [7.324, 2.569, 4.918], [3.076, 12.298, 3.118], [13.319, 1.368, 4.257], [10.399, 9.213, 10.106], [12.318, 2.377, 7.149], [12.342, 8.284, 7.414], [4.372, 5.719, 10.611], [6.44, 7.003, 0.095], [0.81, 10.971, 12.712], [6.917, 4.881, 8.422], [3.617, 9.223, 10.649], [0.031, 11.272, 4.811], [2.971, 6.909, 0.042], [1.739, 3.391, 12.072], [9.18, 1.926, 8.347], [11.849, 8.881, 0.635], [2.019, 2.824, 1.98], [10.28, 0.163, 4.937]], "Se": [[7.237, 8.767, 10.757], [5.169, 10.833, 8.385], [0.606, 6.945, 10.443], [5.709, 1.438, 9.651], [2.958, 5.721, 4.071], [5.513, 8.645, 3.128], [7.389, 13.175, 13.209], [11.635, 3.989, 10.429], [7.058, 12.48, 3.413], [8.677, 2.22, 1.921], [9.117, 8.334, 2.87], [1.041, 5.699, 7.135], [7.941, 3.448, 11.609], [8.307, 9.284, 7.081], [0.633, 10.977, 9.277], [3.502, 2.054, 4.849]]}}, "run_times": ["a learned potential's quench at 0.5 K/ps in LAMMPS, 4 melts to a run, 4 runs (399 to 401 atoms): 5,094 to 5,862 s each on 4 vCPUs (AMD EPYC).", "a learned potential's quench of 6 small cells in LAMMPS (82 atoms): 214 s on 4 vCPUs (AMD EPYC).", "r²SCAN-D3 relaxation, 6 runs (77 to 83 atoms): 90 to 274 s each on 16 vCPUs (AMD EPYC, Intel Xeon).", "r²SCAN-D3 single point, 6 runs (77 to 83 atoms): 8 to 18 s each on 16 vCPUs (AMD EPYC, Intel Xeon).", "HSE06 single point, 6 runs (77 to 83 atoms): 21 to 28 s each on 16 vCPUs (AMD EPYC)."]}